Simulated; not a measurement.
{"formula": "LaWO4F", "space_group": "C2/m", "property": "orbital make-up of the electronic states", "method": {"name": "r²SCAN, with Löwdin's projections of the states", "program": "our DFT code", "known_error": "In our tests on 61 crystals, our DFT code and VASP agreed within 0.05 eV on a centre and 1 point on a share nine times in ten, but another choice of orbitals often changes a share by 10 to 60% of itself, and typically moves a centre by 0.1 eV, or by 0.3 for an early metal's d and 0.7 for a metal's p."}, "notes": ["Our DFT code projects the states on free atoms' orbitals, made orthogonal by Löwdin's method, and our own script averages over energy, so counts and shares are approximate.", "A shell's centre is the mean energy of the middle 80% of its filled states, over all its element's atoms, and its marks are the means around their 10% and 90% points. Its count includes its share of the bonds, so a formally empty shell has one too.", "What a shell has below the lowest energy that is counted, as in the 2s bands of N, O and F, is left out, so its count can be short.", "Energies are from the valence-band top, and states are counted down to −12 eV. A shell may have gaps between its marks, so its centre is a mean and needn't be a level. Weight in a distant band can pull a mark far out, and the centre too.", "The shares of the highest filled and the lowest empty state are means over any states that are degenerate with them. Those within 0.3 eV can differ, since a flatter band nearby can outweigh that state.", "The rest of the states lies in shells that aren't named, such as most elements' outer s, or in no orbital, as between the atoms. Most metals' empty p shells aren't projected on, so their neighbours' counts and shares take in part of that weight.", "The d shell of La is wide enough to take in part of the neighbours' states, so its weight in the filled states can be too high.", "The f shell of La is empty in the free atom, so its count is mixed in from other states, and its weight in the filled states depends much on the projection.", "r²SCAN puts the empty f levels of La too low, so their share of the lowest empty states can be too high.", "These states are calculated without spin–orbit coupling, which would split W 5d.", "The remaining notes are on the crystal's structure and ground state.", "In a wide-gap oxide of Ti, V, Nb, Ta, Mo or W, the gap in r²SCAN is typically 0 to 15% below the measured edge of absorption, by our tests."], "caution": "The crystal's structure or ground state is in some doubt; see the notes after the results.", "structure": {"cell": {"a": 9.993, "b": 7.692, "c": 7.184, "beta": 107.9}, "sites": [["La", "4i", 0.2053, 0, 0.1124], ["W", "4i", 0.3501, 0, 0.7254], ["F", "4i", 0.0139, 0, 0.826], ["O", "4i", 0.2674, 0, 0.4708], ["O", "4i", 0.4656, 0, 0.2216], ["O", "8j", 0.2039, 0.3187, 0.1583]], "relaxed_in": "r²SCAN", "starting_structure": "a guess, made by putting other elements into a known structure and scaling its cell"}, "values": {"filled_shells": {"La 5d": {"electrons_per_atom": 1.0, "centre_eV": -2.55, "lower_mark_eV": -3.8, "upper_mark_eV": -1.0}, "La 4f": {"electrons_per_atom": 0.2, "centre_eV": -1.62, "lower_mark_eV": -3.2, "upper_mark_eV": -0.5}, "W 5d": {"electrons_per_atom": 3.1, "centre_eV": -3.28, "lower_mark_eV": -3.8, "upper_mark_eV": -2.5}, "F 2p": {"electrons_per_atom": 5.5, "centre_eV": -1.76, "lower_mark_eV": -2.6, "upper_mark_eV": -1.0}, "O 2p": {"electrons_per_atom": 4.7, "centre_eV": -1.73, "lower_mark_eV": -3.6, "upper_mark_eV": -0.3}}, "shares_within_0.3_eV_of_the_valence_band_top_percent": {"O 2p": 97, "F 2p": 1, "the rest": 1}, "shares_within_0.3_eV_of_the_conduction_band_bottom_percent": {"W 5d": 48, "O 2p": 20, "La 5d": 19, "La 4f": 9, "F 2p": 1, "the rest": 3}, "shares_of_the_highest_filled_state_percent": {"O 2p": 96, "F 2p": 2, "the rest": 1}, "shares_of_the_lowest_empty_state_percent": {"W 5d": 49, "La 5d": 26, "O 2p": 16, "La 4f": 5, "F 2p": 1, "the rest": 2}}, "ground_state": {"method": "r²SCAN", "program": "our DFT code", "energy_above_hull_meV_per_atom": 39, "magnetic_order": "none"}, "notes_on_the_results": {"notes": ["The remaining notes are on the crystal's structure and ground state.", "The crystal's relaxation moved far from the starting structure."]}, "run_times": {"this_property": ["Our DFT code, r²SCAN single point with density of states (14 atoms, 100 k-points, 800-point k-mesh for the density of states): 34 s on 16 vCPUs (AMD EPYC)."]}}